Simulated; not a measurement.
{"material": "R-3 Zn₂SiO₄(11-20) on R-3 MgTiO₃(10-14)", "family": "junctions of semiconductors and insulators", "design": {"substrate": "MgTiO3", "film": "Zn2SiO4", "fit": 1}, "method": "One abrupt interface between two stoichiometric slabs in vacuum, at 0 K, with the film strained to the substrate. Indices are on the axes of each space group's standard setting. Each crystal was relaxed beforehand in r²SCAN+rVV10 in VASP. The learned potential PET-MAD ranked its faces and endings, and with D3 chose the arrangement, and but for magnetic metals and some other magnets set the film's thinning and inner displacements and each slab's far face, which DFT holds as they are. r²SCAN+rVV10 in our DFT code (PAW, 480 eV, dipole correction) relaxed up to 6 Å on each side of the interface, and the same atoms of each slab alone, for up to three pairs of endings. The values are those of the pair with the highest work of separation less the cost of its two cuts, which is the potential's less what the bare slabs gain in DFT. Band edges are those of the unstrained bulk crystals in HSE06, plus any spin–orbit shift from r²SCAN in VASP, lined up by the atoms' potentials in each slab's middle, and followed to the interface along any field there.", "check_against_measurements": {"summary": "The valence offsets were compared with published measurements on 103 pairs, whatever face was measured, and the conduction offsets on 40, many of them derived from measured gaps. They were 0.91 and 0.93 eV off (root mean square). Half of the valence offsets were within 0.38 eV, but 19 missed by over 1 eV, and the worst by 3.9 eV. Sorted afterwards, those with a face that is said to be made neutral by a partly filled plane, or with a warning of a field, did no better than predicting no change, and those with a gap of over 6 eV were about 1.2 eV off. The work and the dipole are unchecked. About a fifth of the library was added after this comparison: most of its magnets, ordered alloys and semimetals, every crystal of over 24 atoms, and those with Pr, Nd or a noble gas.", "properties": {"valence offset": {"bar": "missed, with a mean error in a change of 0.92 eV, against a bar of 0.35 and 1.76 for predicting no change", "least_change_taken_as_resolved": "0.95 eV"}, "conduction offset": {"bar": "missed, with a mean error in a change of 0.70 eV, against a bar of 0.35 and 1.42 for predicting no change", "least_change_taken_as_resolved": "0.95 eV"}}}, "known_limit": "Our DFT code often warns that a k-mesh, which is shifted off Γ, lacks the crystal's symmetry. For 107 bulk crystals with that warning, the HSE06 gaps were within 0.1 eV of VASP's. Its effect on the slabs is untested.", "warnings": ["Only those faces of Zn₂SiO₄ that have small cells were tried, so it may have one of lower energy.", "Nothing tests how far the two crystals would react in time, or whether this interface could be grown. Other faces, endings or oxygen contents can give very different values."], "caution": "Some of these results are doubtful; see the notes after them.", "substrate": {"formula": "MgTiO3", "space_group": "R-3", "lattice_lengths_A": [5.045, 5.045, 13.805], "face": "(10-14)", "cells_in_the_ending": 1, "outer_planes_before_relaxing": "O, O₂ at 0.7 Å, MgTi at 1.1 Å, MgTi at 1.5 Å (the cut goes through a plane of O₂, and leaves it partly filled, with O)", "on_the_relaxed_bare_face": "each element's outermost atom lies at a depth of 0.0 Å for O, 1.0 Å for Ti and 1.1 Å for Mg", "hse06_gap_eV": 5.27, "r2scan_rvv10_gap_without_spin_orbit_coupling_eV": 4.02, "spin_orbit_coupling_included": false, "bare_ionisation_energy_eV": 8.41, "bare_electron_affinity_eV": 3.14}, "film": {"formula": "Zn2SiO4", "space_group": "R-3", "lattice_lengths_A": [13.916, 13.916, 9.281], "face": "(11-20)", "cells_in_the_ending": 1, "outer_planes_before_relaxing": "O, O₂ at 0.4 Å, Zn₂Si at 1.2 Å, Zn₂Si at 1.6 Å", "on_the_relaxed_bare_face": "each element's outermost atom lies at a depth of 0.0 Å for O, 0.8 Å for Si and 1.1 Å for Zn", "note": "The lattice lengths are the unstrained crystal's, and the bare levels the strained film's.", "hse06_gap_eV": 4.85, "r2scan_rvv10_gap_without_spin_orbit_coupling_eV": 3.43, "spin_orbit_coupling_included": true, "bare_ionisation_energy_eV": 9.19, "bare_electron_affinity_eV": 4.34}, "fit": "1 cell of Zn₂SiO₄(11-20) on 2 of MgTiO₃(10-14), with [0001] along [3-2-1-1], in 74.9 Å² and 266 atoms; the film is strained by +4.4% and −3.8% in the plane and −0.7% along its normal", "values": {"valence_offset_eV": 0.16, "conduction_offset_eV": -0.26, "work_of_separation_J_per_m2": 1.67, "shortest_distance_across_A": 1.91, "interface_dipole_eV": 0.95, "alignment": "straddling (type I), with the lower conduction edge in Zn₂SiO₄ and the higher valence edge in Zn₂SiO₄"}, "standard_errors": {}, "definitions": {"valence_offset_eV": "The film's valence edge less the substrate's.", "conduction_offset_eV": "The film's conduction edge less the substrate's.", "work_of_separation_J_per_m2": "The energy to part the interface into two relaxed slabs, with the film still strained.", "shortest_distance_across_A": "The shortest distance between an atom of the substrate and one of the film.", "interface_dipole_eV": "How far joining raises the film's levels against the substrate's, from where a common vacuum level puts them."}, "search": ["the learned potential PET-MAD, with D3's dispersion, relaxed 32 placings, and has a work of separation of 1.71 J/m² for this one", "MgTiO₃ ends, before relaxing and in one cell of its face, in O, O₂ at 0.7 Å, MgTi at 1.1 Å, MgTi at 1.5 Å (the cut goes through a plane of O₂, and leaves it partly filled, with O)", "Zn₂SiO₄ ends, before relaxing and in one cell of its face, in O, O₂ at 0.4 Å, Zn₂Si at 1.2 Å, Zn₂Si at 1.6 Å"], "other_endings": [], "bonding": "shortest distance across 1.91 Å (Zn–O, the film's atom first); contacts within 1.17 times their covalent radii and 0.7 Å of both atoms' shortest: Zn–O 5.3 per nm² at 1.91–2.12 Å, O–Ti 1.3 per nm² at 1.94 Å, O–Mg 4.0 per nm² at 2.03–2.17 Å", "structure": {"cell_A": [[5.045, 7.423, 0.0], [-5.045, 7.423, 0.0], [0.0, 0.0, 53.76]], "symbols": "O O O Mg Ti Ti Mg O O O O O O Mg Ti Ti Mg O O O O O O Mg Ti Ti Mg O O O O O O Mg Ti Ti Mg O O O O O O Mg Ti Ti Mg O O O O O O Mg Ti Ti Mg O O O O O O Mg Ti Ti Mg O O O O O O Mg Ti Ti Mg O O O O O O Mg Ti Ti Mg O O O O O O Mg Ti Ti Mg O O O O O O Mg Ti Ti Mg O O O O O O Mg Ti Ti Mg O O O O O O Mg Ti Ti Mg O O O O O O Mg Ti Ti Mg O O O O O O Zn Zn Si Zn Si Zn O O O O O O O O O Zn Zn Si Si Zn Zn O O O O O O O O O Zn Si Zn Si Zn Zn O O O O O O Zn Zn Si Zn Si Zn O O O O O O O O O Zn Zn Si Si Zn Zn O O O O O O O O O Zn Si Zn Si Zn Zn O O O O O O Zn Zn Si Zn Si Zn O O O O O O O O O Zn Zn Si Si Zn Zn O O O O O O O O O Zn Si Zn Si Zn Zn O O O", "substrate_atoms": 140, "positions_from_the_learned_potential_A": [[-3.53, 7.56, 7.23], [0.62, 4.9, 7.9], [-0.81, 8.6, 7.88], [0.09, 2.91, 8.35], [0.16, 14.09, 8.2], [-2.44, 8.15, 8.53], [2.42, 4.56, 8.79], [3.39, 6.3, 8.84], [-3.11, 9.95, 8.9], [1.0, 7.2, 9.73], [-0.99, 11.06, 9.87], [-1.81, 8.38, 10.6], [1.68, 4.57, 10.67], [2.54, 6.42, 10.92], [-2.5, 10.05, 10.91], [0.0, 4.19, 11.37], [0.01, 7.88, 11.36], [0.85, 2.29, 11.63], [-0.7, 13.31, 11.69], [-1.53, 10.65, 12.4], [1.54, 7.03, 12.58], [0.7, 4.38, 13.32], [-0.84, 7.97, 13.33], [0.0, 2.38, 13.63], [-0.0, 13.5, 13.64], [-2.52, 7.6, 14.06], [2.52, 3.89, 14.07], [3.36, 5.71, 14.37], [-3.22, 9.31, 14.39], [0.98, 6.66, 15.12], [-0.98, 10.45, 15.29], [-1.83, 7.81, 16.03], [1.68, 3.98, 16.04], [2.52, 5.8, 16.34], [-2.52, 9.51, 16.35], [0.0, 3.61, 16.77], [-0.0, 14.74, 16.78], [0.84, 1.72, 17.08], [-0.7, 12.74, 17.1], [-1.54, 10.09, 17.83], [1.54, 6.46, 18.0], [0.7, 3.81, 18.73], [4.2, 7.4, 18.75], [0.0, 1.81, 19.05], [-0.0, 12.94, 19.06], [2.52, 7.04, 19.48], [-2.52, 10.74, 19.49], [3.36, 5.15, 19.79], [-3.22, 8.74, 19.8], [1.0, 6.1, 20.52], [-1.0, 9.87, 20.7], [3.24, 7.24, 21.46], [1.67, 3.41, 21.46], [2.54, 5.24, 21.74], [-2.54, 8.94, 21.75], [0.01, 3.02, 22.19], [0.01, 14.16, 22.27], [-4.23, 8.59, 22.46], [-0.71, 12.15, 22.56], [-1.55, 9.5, 23.22], [1.58, 5.98, 23.36], [0.65, 3.27, 24.16], [4.27, 6.76, 24.5], [-0.16, 1.32, 24.64], [-0.08, 12.25, 24.55], [2.43, 6.39, 24.9], [-2.57, 10.1, 24.84], [-1.75, 11.91, 25.17], [-3.34, 8.27, 25.05], [0.94, 5.61, 25.81], [1.51, 7.56, 7.23], [0.62, 12.32, 7.9], [4.23, 8.6, 7.88], [0.09, 10.33, 8.35], [0.16, 6.67, 8.2], [2.6, 8.15, 8.53], [-2.63, 4.56, 8.79], [-1.66, 6.3, 8.84], [1.93, 9.95, 8.9], [-4.04, 7.2, 9.73], [-0.99, 3.64, 9.87], [3.24, 8.38, 10.6], [1.68, 11.99, 10.67], [-2.5, 6.42, 10.92], [2.54, 10.05, 10.91], [0.0, 11.61, 11.37], [0.01, 0.45, 11.36], [0.85, 9.71, 11.63], [-0.7, 5.88, 11.69], [-1.53, 3.23, 12.4], [-3.51, 7.03, 12.58], [0.7, 11.8, 13.32], [4.2, 7.97, 13.33], [0.0, 9.8, 13.63], [-0.0, 6.08, 13.64], [2.52, 7.6, 14.06], [-2.52, 3.89, 14.07], [-1.68, 5.71, 14.37], [1.83, 9.31, 14.39], [-4.06, 6.66, 15.12], [-0.98, 3.03, 15.29], [3.22, 7.81, 16.03], [1.68, 11.4, 16.04], [-2.52, 5.8, 16.34], [2.52, 9.51, 16.35], [0.0, 11.03, 16.77], [-0.0, 7.31, 16.78], [0.84, 9.14, 17.08], [-0.7, 5.31, 17.1], [-1.54, 2.67, 17.83], [-3.51, 6.46, 18.0], [0.7, 11.23, 18.73], [-0.84, 7.4, 18.75], [0.0, 9.23, 19.05], [-0.0, 5.51, 19.06], [-2.52, 7.04, 19.48], [2.52, 10.74, 19.49], [-1.68, 5.15, 19.79], [1.83, 8.74, 19.8], [-4.08, 6.08, 20.54], [-0.99, 2.47, 20.72], [-1.86, 7.22, 21.44], [1.68, 10.83, 21.45], [-2.54, 5.23, 21.77], [2.53, 8.94, 21.78], [-0.01, 10.46, 22.18], [-0.01, 6.77, 22.13], [0.86, 8.55, 22.46], [-0.67, 4.76, 22.46], [3.47, 9.51, 23.3], [-3.58, 5.85, 23.49], [0.65, 10.53, 24.05], [-0.82, 6.95, 24.06], [0.15, 8.62, 24.49], [-0.08, 4.97, 24.4], [-2.49, 6.7, 24.74], [2.47, 10.39, 24.93], [-1.72, 4.75, 25.02], [1.93, 8.12, 25.46], [0.9, 11.8, 26.11], [1.61, 4.36, 46.53], [-2.61, 8.33, 46.44], [0.84, 13.6, 46.43], [-2.71, 10.1, 46.2], [0.16, 12.34, 45.3], [-3.45, 7.29, 45.56], [-0.77, 2.02, 44.7], [0.85, 4.43, 45.1], [2.45, 6.82, 44.44], [-0.71, 3.86, 45.07], [0.76, 5.95, 44.49], [-4.57, 8.05, 44.57], [2.48, 8.72, 44.55], [-2.44, 6.56, 44.45], [1.7, 3.3, 44.28], [1.34, 11.13, 44.44], [-0.22, 9.05, 44.5], [-1.2, 12.96, 44.12], [-2.1, 4.73, 44.02], [-0.71, 7.31, 44.05], [1.18, 9.58, 43.96], [-1.03, 13.0, 42.48], [-4.27, 8.01, 42.64], [-2.71, 10.52, 42.52], [1.34, 9.49, 42.33], [0.4, 13.63, 42.02], [-1.19, 11.52, 41.88], [-1.81, 4.37, 42.11], [-2.59, 8.65, 42.0], [2.76, 6.59, 42.1], [-0.48, 7.08, 42.06], [-0.65, 1.94, 42.02], [0.84, 4.11, 41.73], [2.74, 8.45, 41.47], [-0.61, 3.48, 41.43], [0.98, 5.99, 41.45], [-1.51, 7.85, 41.07], [0.16, 10.37, 41.08], [-3.13, 5.34, 41.06], [-0.78, 8.97, 40.15], [-2.29, 6.8, 40.1], [1.04, 11.55, 39.84], [-0.82, 3.54, 39.81], [2.5, 8.29, 39.54], [0.99, 6.13, 39.49], [3.35, 9.75, 38.59], [0.06, 4.72, 38.56], [1.72, 7.24, 38.57], [-0.84, 9.16, 38.22], [0.84, 11.66, 38.22], [-2.52, 6.73, 38.15], [-0.61, 11.04, 37.84], [0.85, 13.23, 37.74], [0.65, 8.06, 37.64], [-2.6, 8.59, 37.61], [2.78, 6.46, 37.59], [2.04, 10.77, 37.56], [1.33, 3.62, 37.56], [-0.23, 1.5, 37.54], [-1.11, 5.66, 37.33], [2.93, 4.59, 37.09], [4.54, 7.07, 37.05], [1.21, 2.09, 37.04], [-1.0, 5.58, 35.7], [0.72, 8.02, 35.69], [2.33, 10.5, 35.65], [1.33, 2.01, 35.41], [0.44, 6.17, 35.19], [-1.11, 4.04, 35.18], [-1.83, 11.74, 35.18], [2.48, 8.63, 35.15], [-2.23, 6.5, 35.13], [4.6, 7.03, 35.1], [-0.64, 9.29, 35.0], [0.83, 11.47, 34.9], [-2.31, 8.36, 34.58], [-0.62, 10.85, 34.51], [-3.99, 5.93, 34.52], [3.54, 7.85, 34.17], [0.16, 2.95, 34.17], [1.91, 5.34, 34.15], [-0.78, 1.54, 33.25], [2.75, 6.8, 33.19], [1.04, 4.13, 32.93], [-0.82, 10.96, 32.9], [-2.54, 8.29, 32.63], [-4.05, 6.13, 32.58], [-1.69, 9.75, 31.68], [0.06, 12.14, 31.65], [-3.32, 7.24, 31.66], [-0.87, 1.71, 31.24], [0.82, 4.23, 31.33], [2.49, 6.76, 31.26], [-0.63, 3.62, 30.98], [0.85, 5.79, 30.8], [-4.38, 8.05, 30.76], [2.34, 8.62, 30.74], [-2.26, 6.45, 30.67], [2.02, 3.35, 30.67], [1.28, 11.09, 30.56], [-0.27, 8.97, 30.58], [-1.17, 13.12, 30.41], [-2.1, 4.57, 30.19], [-0.5, 7.09, 30.22], [1.17, 9.54, 30.07], [-1.06, 13.02, 28.78], [-4.26, 7.96, 28.83], [-2.75, 10.47, 28.8], [1.3, 9.48, 28.43], [0.41, 13.57, 28.33], [-1.17, 11.46, 28.33], [-1.75, 4.18, 28.28], [-2.48, 8.61, 28.37], [2.76, 6.44, 28.06], [-0.24, 7.13, 28.27], [-0.77, 1.67, 28.63], [0.76, 3.71, 27.81], [2.62, 8.34, 27.46], [-0.72, 3.02, 27.72], [0.92, 5.67, 27.73], [-1.4, 7.88, 27.39], [0.06, 10.45, 27.25], [-3.13, 5.23, 27.48], [-0.87, 8.99, 26.29], [-2.16, 6.66, 26.65], [-1.17, 2.38, 26.27]], "relaxed_positions_A": [[-3.53, 7.56, 7.23], [0.62, 4.9, 7.9], [-0.81, 8.6, 7.88], [0.09, 2.91, 8.35], [0.16, 14.09, 8.2], [-2.44, 8.15, 8.53], [2.42, 4.56, 8.79], [3.39, 6.3, 8.84], [-3.11, 9.95, 8.9], [1.0, 7.2, 9.73], [-0.99, 11.06, 9.87], [-1.81, 8.38, 10.6], [1.68, 4.57, 10.67], [2.54, 6.42, 10.92], [-2.5, 10.05, 10.91], [0.0, 4.19, 11.37], [0.01, 7.88, 11.36], [0.85, 2.29, 11.63], [-0.7, 13.31, 11.69], [-1.53, 10.65, 12.4], [1.54, 7.03, 12.58], [0.7, 4.38, 13.32], [-0.84, 7.97, 13.33], [0.0, 2.38, 13.63], [0.0, 13.5, 13.64], [-2.52, 7.6, 14.06], [2.52, 3.89, 14.07], [3.36, 5.71, 14.37], [-3.22, 9.31, 14.39], [0.98, 6.66, 15.12], [-0.98, 10.45, 15.29], [-1.83, 7.81, 16.03], [1.68, 3.98, 16.04], [2.52, 5.8, 16.34], [-2.52, 9.51, 16.35], [0.0, 3.61, 16.77], [0.0, 14.74, 16.78], [0.84, 1.72, 17.08], [-0.7, 12.74, 17.1], [-1.54, 10.09, 17.83], [1.54, 6.46, 18.0], [0.7, 3.81, 18.73], [4.2, 7.4, 18.75], [0.0, 1.81, 19.05], [0.0, 12.94, 19.06], [2.52, 7.04, 19.48], [-2.52, 10.74, 19.49], [3.36, 5.15, 19.79], [-3.22, 8.74, 19.8], [1.0, 6.1, 20.52], [-1.0, 9.87, 20.7], [3.25, 7.25, 21.47], [1.67, 3.42, 21.46], [2.54, 5.24, 21.74], [-2.54, 8.94, 21.76], [0.02, 3.02, 22.2], [0.02, 14.16, 22.26], [-4.23, 8.59, 22.45], [-0.71, 12.16, 22.57], [-1.56, 9.51, 23.22], [1.58, 5.99, 23.37], [0.65, 3.27, 24.17], [4.27, 6.76, 24.51], [-0.18, 1.33, 24.66], [-0.08, 12.26, 24.56], [2.43, 6.39, 24.91], [-2.57, 10.11, 24.84], [-1.75, 11.92, 25.18], [-3.35, 8.28, 25.06], [0.94, 5.62, 25.82], [1.51, 7.56, 7.23], [0.62, 12.32, 7.9], [4.23, 8.6, 7.88], [0.09, 10.33, 8.35], [0.16, 6.67, 8.2], [2.6, 8.15, 8.53], [-2.63, 4.56, 8.79], [-1.66, 6.3, 8.84], [1.93, 9.95, 8.9], [-4.04, 7.2, 9.73], [-0.99, 3.64, 9.87], [3.24, 8.38, 10.6], [1.68, 11.99, 10.67], [-2.5, 6.42, 10.92], [2.54, 10.05, 10.91], [0.0, 11.61, 11.37], [0.01, 0.45, 11.36], [0.85, 9.71, 11.63], [-0.7, 5.88, 11.69], [-1.53, 3.23, 12.4], [-3.51, 7.03, 12.58], [0.7, 11.8, 13.32], [4.2, 7.97, 13.33], [0.0, 9.8, 13.63], [0.0, 6.08, 13.64], [2.52, 7.6, 14.06], [-2.52, 3.89, 14.07], [-1.68, 5.71, 14.37], [1.83, 9.31, 14.39], [-4.06, 6.66, 15.12], [-0.98, 3.03, 15.29], [3.22, 7.81, 16.03], [1.68, 11.4, 16.04], [-2.52, 5.8, 16.34], [2.52, 9.51, 16.35], [0.0, 11.03, 16.77], [0.0, 7.31, 16.78], [0.84, 9.14, 17.08], [-0.7, 5.31, 17.1], [-1.54, 2.67, 17.83], [-3.51, 6.46, 18.0], [0.7, 11.23, 18.73], [-0.84, 7.4, 18.75], [0.0, 9.23, 19.05], [0.0, 5.51, 19.06], [-2.52, 7.04, 19.48], [2.52, 10.74, 19.49], [-1.68, 5.15, 19.79], [1.83, 8.74, 19.8], [-4.08, 6.08, 20.55], [-0.99, 2.47, 20.73], [-1.86, 7.23, 21.44], [1.67, 10.83, 21.46], [-2.54, 5.23, 21.78], [2.54, 8.94, 21.79], [-0.0, 10.46, 22.18], [-0.01, 6.78, 22.13], [0.86, 8.56, 22.46], [-0.66, 4.77, 22.47], [3.46, 9.52, 23.31], [-3.57, 5.86, 23.49], [0.65, 10.54, 24.06], [-0.82, 6.96, 24.06], [0.15, 8.62, 24.5], [-0.08, 4.98, 24.4], [-2.49, 6.71, 24.74], [2.47, 10.4, 24.93], [-1.72, 4.76, 25.02], [1.93, 8.12, 25.47], [0.91, 11.77, 26.11], [1.6, 4.37, 46.54], [-2.61, 8.33, 46.45], [0.84, 13.6, 46.43], [-2.71, 10.1, 46.21], [0.16, 12.34, 45.3], [-3.45, 7.29, 45.57], [-0.77, 2.02, 44.7], [0.85, 4.43, 45.11], [2.44, 6.83, 44.45], [-0.71, 3.86, 45.08], [0.75, 5.95, 44.5], [-4.57, 8.05, 44.57], [2.48, 8.72, 44.56], [-2.44, 6.56, 44.46], [1.7, 3.3, 44.29], [1.34, 11.13, 44.44], [-0.22, 9.05, 44.51], [-1.2, 12.96, 44.12], [-2.1, 4.73, 44.03], [-0.71, 7.31, 44.06], [1.17, 9.58, 43.97], [-1.03, 13.01, 42.49], [-4.27, 8.01, 42.65], [-2.71, 10.52, 42.53], [1.34, 9.49, 42.34], [0.4, 13.63, 42.03], [-1.19, 11.52, 41.89], [-1.81, 4.37, 42.12], [-2.6, 8.65, 42.01], [2.76, 6.59, 42.11], [-0.48, 7.08, 42.07], [-0.65, 1.94, 42.03], [0.84, 4.11, 41.74], [2.74, 8.45, 41.48], [-0.62, 3.48, 41.43], [0.98, 5.99, 41.45], [-1.51, 7.85, 41.08], [0.16, 10.37, 41.09], [-3.14, 5.34, 41.07], [-0.78, 8.97, 40.16], [-2.29, 6.8, 40.11], [1.04, 11.55, 39.84], [-0.83, 3.54, 39.82], [2.5, 8.29, 39.55], [0.99, 6.13, 39.5], [3.35, 9.75, 38.6], [0.05, 4.72, 38.57], [1.72, 7.24, 38.58], [-0.84, 9.16, 38.23], [0.83, 11.66, 38.23], [-2.53, 6.73, 38.16], [-0.61, 11.04, 37.84], [0.85, 13.23, 37.75], [0.65, 8.06, 37.64], [-2.6, 8.59, 37.62], [2.78, 6.46, 37.59], [2.04, 10.77, 37.57], [1.32, 3.63, 37.56], [-0.23, 1.5, 37.55], [-1.12, 5.66, 37.33], [2.93, 4.59, 37.09], [4.53, 7.07, 37.06], [1.21, 2.09, 37.05], [-1.0, 5.58, 35.7], [0.72, 8.02, 35.69], [2.33, 10.5, 35.66], [1.33, 2.01, 35.42], [0.44, 6.17, 35.2], [-1.11, 4.04, 35.19], [-1.83, 11.74, 35.19], [2.48, 8.63, 35.16], [-2.23, 6.5, 35.14], [4.6, 7.03, 35.11], [-0.64, 9.29, 35.0], [0.82, 11.48, 34.91], [-2.31, 8.36, 34.59], [-0.62, 10.85, 34.52], [-3.99, 5.93, 34.52], [3.54, 7.85, 34.17], [0.16, 2.95, 34.18], [1.91, 5.34, 34.16], [-0.78, 1.54, 33.25], [2.75, 6.8, 33.2], [1.04, 4.13, 32.94], [-0.83, 10.96, 32.91], [-2.54, 8.29, 32.64], [-4.06, 6.13, 32.59], [-1.7, 9.75, 31.69], [0.05, 12.14, 31.66], [-3.32, 7.24, 31.67], [-0.87, 1.71, 31.25], [0.82, 4.23, 31.34], [2.5, 6.76, 31.26], [-0.63, 3.62, 30.98], [0.85, 5.78, 30.8], [-4.38, 8.06, 30.77], [2.35, 8.62, 30.75], [-2.27, 6.45, 30.68], [2.02, 3.35, 30.67], [1.28, 11.09, 30.57], [-0.27, 8.97, 30.59], [-1.17, 13.12, 30.41], [-2.1, 4.57, 30.21], [-0.5, 7.09, 30.23], [1.17, 9.54, 30.08], [-1.06, 13.02, 28.78], [-4.26, 7.95, 28.83], [-2.75, 10.47, 28.8], [1.31, 9.48, 28.44], [0.4, 13.57, 28.32], [-1.17, 11.46, 28.34], [-1.75, 4.18, 28.29], [-2.48, 8.61, 28.39], [2.76, 6.43, 28.06], [-0.25, 7.12, 28.28], [-0.78, 1.66, 28.64], [0.76, 3.71, 27.82], [2.62, 8.33, 27.47], [-0.72, 3.02, 27.73], [0.92, 5.67, 27.74], [-1.41, 7.88, 27.4], [0.07, 10.44, 27.26], [-3.13, 5.22, 27.48], [-0.86, 8.99, 26.31], [-2.17, 6.66, 26.66], [-1.17, 2.39, 26.28]], "largest_force_eV_per_A": 0.023}, "notes_on_the_results": {"warnings": ["MgTiO₃'s bare levels, and so the dipole, are those of its partly filled plane, and may be far from a real surface's. So may the line-up, where the crystals hardly bond.", "The joined cell has rearranged, moving an atom of O in Zn₂SiO₄ by 1.2 Å, and another search could end elsewhere.", "The crystals have begun to react or mix, and the values include that. These atoms have lost at least half of their shortest bonds to their own crystal, and are bonded to the other: 1 O of MgTiO₃ (from Ti to Zn).", "Alone, the slab of Zn₂SiO₄ has rearranged, moving an atom of O by 1.4 Å, much as in the joined cell. Its bare levels are that slab's, and the work is measured against it."]}, "run_times": ["structure search with the learned potential PET-MAD and D3 (266 atoms): 1,362 s on 16 vCPUs (Intel Xeon).", "r²SCAN+rVV10 potentials and edges of a bulk crystal in our DFT code, 2 runs (10 to 42 atoms): 5 to 16 s each on 16 vCPUs (AMD EPYC, Intel Xeon).", "HSE06 band edges of a bulk crystal in our DFT code (10 atoms): 7 s on 16 vCPUs (AMD EPYC).", "HSE06 band edges of a bulk crystal in our DFT code (42 atoms): 19 s on 60 vCPUs (AMD EPYC).", "r²SCAN+rVV10 relaxation of a slab in our DFT code, 3 runs (126 to 266 atoms): 73 to 471 s each on 16 vCPUs (AMD EPYC, Intel Xeon).", "r²SCAN+rVV10 single point of a slab in our DFT code (266 atoms): 390 s on 60 vCPUs (Intel Xeon).", "r²SCAN+rVV10 single point of a slab in our DFT code, 2 runs (126 to 140 atoms): 179 to 385 s each on 16 vCPUs (Intel Xeon)."]}